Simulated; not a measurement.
{"film": "amorphous In–Ga–Zn oxide (In:Ga:Zn = 3:1:2)", "defect": "an oxygen vacancy", "series": "Oxygen vacancies in amorphous In–Ga–Zn oxide (In:Ga:Zn = 3:1:2), from site to site", "method": "Plane-wave PAW DFT in our DFT code, at the one k-point (¼, ¼, ¼) and at the film's own fixed lattice. r²SCAN found the structures, with the middle of a smooth cutoff at 330 eV in the searches and then at 540 eV. HSE06, DD-PBE0 and HISS are single points at those structures, at 510 eV. DD-PBE0 has 1/ε∞ = 0.26 of exact exchange, by the film's calculated ε∞, and HISS is a double range-separated hybrid. An even number of electrons was relaxed without spin, and then tested for a lower magnetic state in r²SCAN, but in the hybrids only at saddles with a narrow gap. \"HSE06, relaxed\" is no single point, but has each structure converged again in HSE06. At each charge DFT relaxed starting structures about the site, and for a full shell that stayed there a learned potential proposed more. The lowest form at the site was taken, which needn't be the lowest in the cell. Where hops were searched, it then settled, step by step, into any lower minimum that it reaches with its electrons kept, either over less than 0.2 eV or, if that minimum is no hop away, by a way no higher than its lowest hop. Values are for the settled form unless they say otherwise. A vacancy lies at that O site of the perfect film which is left over when all O are matched to those by the least movement, so it can move while trapped electrons stay on some of the same metals. An ionised one often settles at another site, and its main level then includes that move. Annealing, which wasn't done, would let an ionised one find lower sites and the glass close up further about it, and so raise its levels. A hop moves an O or H by over 1.5 Å to another site, or changes what an H is bonded to. It keeps any trapped electrons at every minimum and saddle on its way, and in r²SCAN has a barrier back of at least 0.15 eV. Its barrier is r²SCAN's highest saddle over the start, with no zero-point energy or correction for images. Where it has several, those within 0.1 eV of that one were tested too, and some lower ones, as where its prefactor is large. Its rate adds the waiting time over any of them that lengthens the wait by a quarter or more in some method. An untested one may still be the slowest. A rate is along that one way, and counts no time in any minimum but the start. A hop's end may fall further. A single hop may be undone, so these aren't the activation energies of diffusion. Climbing-image nudged elastic bands (NEBs) ran towards the likeliest neighbouring minima. A saddle was sought at each hump, and any that converged was relaxed down both sides, until saddles, or NEBs with no hump, joined the two ends, or a few rounds had run. The lowest hops found are given, with each sort of end in turn. Rates are from harmonic transition-state theory with quantum modes and no thermal expansion, times Skodje and Truhlar's tunnelling factor for a parabolic barrier. A prefactor is one saddle's rate divided by exp(−barrier/kT), so it includes the zero-point energy, which the barrier leaves out. Every method's rate has r²SCAN's prefactor, in which any other mode within 15 cm⁻¹ of zero counts as 15. The modes are the whole cell's, at the lower cutoff. Structures and charges are r²SCAN's. In, Ga and Zn count as bonded to O within 2.65, 2.35 and 2.5 Å, and to H within 2.45, 2.2 and 2.25. A bond to O is broken or made if it passes that by 0.15 Å on both sides. Coordinates are in Å from the O, the vacant site, the H or the middle of two H.", "film's_making": "The film is modelled by 7 cubic, periodic and stoichiometric cells of 168 atoms, with no surface and no hydrogen of their own. A learned potential cooled each from a melt, at 10 K/ps from 1,900 to 700 K, at no pressure. 1 more of this film's cells was dropped for beginning to crystallise. r²SCAN relaxed the cells to zero pressure, though a cube keeps a shear stress of about 1 GPa, and aged them: it put a vacancy (neutral, and +2) or a proton at each O, or a hydride beside each metal atom, relaxed, undid that and relaxed again, and kept any form that was over 0.04 eV lower with no O–O or metal–metal bond. A wider search can still find lower ones. A sputtered or ALD film isn't made so, and its structure may differ.", "known_errors": "At 34 sites r²SCAN's search was repeated with twice the effort and another seed. Of their 50 lowest barriers, 37 stayed within 0.05 eV. The rest moved by a median of 24%, and three several-fold, mostly as the defect began in another form. At the full cutoff and with opposite finite differences, 12 hops' r²SCAN prefactors moved by 0.08 of a decade (root mean square; 20%), but the harmonic approximation itself wasn't tested. Converged again in cells eight times as large, in r²SCAN at the lower cutoff, 61 barriers moved by 0.10 eV (root mean square; 12% of their mean), and most where the defect rearranges the film widely. Nine more had saddles whose filled level lay over r²SCAN's conduction edge or within 0.3 eV of it, and at least four of those ionised. Even with their electrons kept at the defect, the nine fell by 25% on average (17% in HSE06 at those structures), and two by over 75%. At the same structures, 31 r²SCAN barriers differed in VASP by 0.05 eV (root mean square; 6%). Against the RPA at the same structures, 36 barriers of defects with H were on average 12% lower in r²SCAN, and 7 to 8% in HSE06 and DD-PBE0, while HISS's scattered by 12%. For 24 of bare vacancies, the root mean square difference was 5% in HSE06 and DD-PBE0, 10% in r²SCAN and 14% in HISS. ", "lab_check": "We found no measured barrier or rate that is known to be this defect's, so these values are unchecked. Models of films' anneals and transistors' drift that were built on like calculations have missed their tests against measurements.", "cell": {"atoms": "In36 Ga12 Zn24 O96", "side_Å": 13.04, "film's_density_g/cm³": 6.19}, "site": "cell 3, site 78 (In2GaZn), an O that was chosen at random, apart from its cell's others, but its defect then led to a lower form of the cell, in which it needn't be a typical one", "charges": [{"charge": "+2", "start": {"vacant_O_site_in_the_perfect_film,_which_isn't_the_chosen_one": {"its_metals_(and_how_many_O_each_has)": "Zn at 1.90 Å (4 O), Zn at 1.91 Å (4 O), In at 2.07 Å (6 O)", "Bader_charge_e": -1.29, "electron's_potential_energy_over_the_mean_at_O_eV": 1.01}}, "search": "26 relaxations at neighbouring places, 97 NEBs and 121 saddles", "hops": [{"hop": "the vacancy moves", "saddles_on_the_way": 2, "at_the_highest": "a rearrangement on the way", "film's_change": {"furthest_move": "O by 1.74 Å", "move_over_0.5_Å": "2 O and 2 Zn", "bonds_broken": "3 In–O and 1 Zn–O", "bonds_made": "1 In–O and 2 Zn–O"}, "saddle": {"its_unstable_mode_moves_most": "O", "moving_O's_metals": "In at 2.09 Å (6 O), In at 2.10 Å (5 O)", "atoms_within_3.5_Å_of_the_moving_O_xyz": "O 0.00 0.00 0.00; In 0.56 1.99 0.30; In 0.54 -1.60 -1.24; Zn -1.89 1.03 -1.33; O -0.51 2.31 -1.64; In 2.15 -1.15 1.53; O 0.09 1.50 2.50; Zn -0.56 -0.35 2.87; O 1.17 -2.68 0.43; O 0.16 -0.36 -2.99; O -1.50 -1.96 2.22; O 2.25 2.12 -1.27; O 3.32 -0.42 -0.09; In 1.03 1.55 -2.86; Zn -2.90 -1.62 1.06", "imaginary_wavenumber_cm⁻¹": 142}, "end": {"metals_about_the_emptied_site": "In3"}, "end_over_the_start_eV": {"r²SCAN": 0.37, "HSE06": 0.28, "DD-PBE0": 0.29, "HISS": 0.29, "HSE06, relaxed": 0.27}, "barrier_eV": {"r²SCAN": 0.58, "HSE06": 0.52, "DD-PBE0": 0.52, "HISS": 0.51, "HSE06, relaxed": 0.53}, "barrier's_range_across_methods": {"eV": 0.07, "percent_of_their_mean": 14}, "zero-point_change_eV": 0.01, "other_saddles_that_slow_it": [{"over_r²SCAN's_highest_eV": {"r²SCAN": -0.06, "HSE06": -0.05, "DD-PBE0": -0.04, "HISS": -0.01}, "imaginary_wavenumber_cm⁻¹": 66, "zero-point_change_eV": 0.01, "prefactor_THz": {"100 °C": 1.8, "250 °C": 1.9, "400 °C": 2.0}}], "rates": {"100 °C": {"prefactor_THz": 2.4, "log10_of_the_rate_per_second": {"r²SCAN": 4.5, "HSE06": 5.3, "DD-PBE0": 5.3, "HISS": 5.2, "HSE06, relaxed": 5.2}, "range_in_decades": 0.8}, "250 °C": {"prefactor_THz": 2.6, "log10_of_the_rate_per_second": {"r²SCAN": 6.7, "HSE06": 7.3, "DD-PBE0": 7.2, "HISS": 7.2, "HSE06, relaxed": 7.2}, "range_in_decades": 0.6}, "400 °C": {"prefactor_THz": 2.8, "log10_of_the_rate_per_second": {"r²SCAN": 7.9, "HSE06": 8.4, "DD-PBE0": 8.3, "HISS": 8.3, "HSE06, relaxed": 8.3}, "range_in_decades": 0.5}}, "notes": ["Its rates count the other saddle given too, while the barrier and the prefactor beside them are those of r²SCAN's highest alone. A height over it is from single points at both saddles, as the search left them, with spin tested only at a narrow gap. Relaxed HSE06 takes HSE06's."]}, {"hop": "the vacancy moves", "saddles_on_the_way": 6, "film's_change": {"furthest_move": "In by 1.88 Å", "move_over_0.5_Å": "3 In, 8 O, 4 Zn and 1 Ga", "bonds_broken": "3 In–O, 2 Ga–O and 3 Zn–O", "bonds_made": "7 In–O, 1 Ga–O and 5 Zn–O"}, "saddle": {"its_unstable_mode_moves_most": "O", "moving_O's_metals": "Zn at 1.79 Å (3 O), Zn at 1.87 Å (4 O)", "atoms_within_3.5_Å_of_the_moving_O_xyz": "O 0.00 0.00 0.00; Zn -1.53 -0.03 0.93; Zn 0.17 -0.35 -1.83; O 1.88 0.63 -1.77; In 2.99 0.44 0.10; O 1.92 2.41 0.33; O -1.94 -1.93 1.47; Zn 1.17 2.38 -1.67; Ga 0.77 2.69 1.73; O -0.78 -1.97 -2.53; Zn -0.59 -3.16 0.91; O -2.79 1.18 1.58; O 3.05 -1.65 0.25"}, "end": {"metals_about_the_emptied_site": "GaZn2"}, "end_over_the_start_eV": {"r²SCAN": 0.64, "HSE06": 0.66, "DD-PBE0": 0.66, "HISS": 0.69, "HSE06, relaxed": 0.65}, "barrier_eV": {"r²SCAN": 1.11, "HSE06": 1.15, "DD-PBE0": 1.16, "HISS": 1.21, "HSE06, relaxed": 1.13}, "barrier's_range_across_methods": {"eV": 0.1, "percent_of_their_mean": 8}, "notes": ["It has no rates, as the start or the saddle has another imaginary mode, or the saddle none."]}, {"hop": "the vacancy moves", "saddles_on_the_way": 3, "film's_change": {"furthest_move": "O by 2.64 Å", "move_over_0.5_Å": "4 O, 2 Zn and 1 In", "bonds_broken": "2 In–O, 1 Ga–O and 2 Zn–O", "bonds_made": "2 In–O and 3 Zn–O"}, "saddle": {"its_unstable_mode_moves_most": "O", "moving_O's_metals": "In at 1.99 Å (5 O), In at 2.02 Å (5 O), In at 2.24 Å (5 O)", "atoms_within_3.5_Å_of_the_moving_O_xyz": "O 0.00 0.00 0.00; In -1.63 -0.19 -1.14; In 0.79 0.24 1.84; In 1.80 0.13 -1.32; O 2.51 0.67 0.52; O 0.24 -0.77 -2.55; O -2.94 0.94 0.04; O 1.84 -1.52 2.25; O 0.48 3.27 -0.99; O -0.63 -0.14 3.40", "imaginary_wavenumber_cm⁻¹": 65}, "end": {"metals_about_the_emptied_site": "In2Zn2"}, "end_over_the_start_eV": {"r²SCAN": 1.37, "HSE06": 1.33, "DD-PBE0": 1.33, "HISS": 1.36, "HSE06, relaxed": 1.33}, "barrier_eV": {"r²SCAN": 1.54, "HSE06": 1.45, "DD-PBE0": 1.45, "HISS": 1.45, "HSE06, relaxed": 1.45}, "barrier's_range_across_methods": {"eV": 0.1, "percent_of_their_mean": 7}, "zero-point_change_eV": 0.03, "rates": {"100 °C": {"prefactor_THz": 1.7, "log10_of_the_rate_per_second": {"r²SCAN": -8.6, "HSE06": -7.3, "DD-PBE0": -7.3, "HISS": -7.3, "HSE06, relaxed": -7.3}, "range_in_decades": 1.3}, "250 °C": {"prefactor_THz": 2.0, "log10_of_the_rate_per_second": {"r²SCAN": -2.6, "HSE06": -1.6, "DD-PBE0": -1.7, "HISS": -1.6, "HSE06, relaxed": -1.6}, "range_in_decades": 0.9}, "400 °C": {"prefactor_THz": 2.2, "log10_of_the_rate_per_second": {"r²SCAN": 0.8, "HSE06": 1.5, "DD-PBE0": 1.5, "HISS": 1.5, "HSE06, relaxed": 1.5}, "range_in_decades": 0.7}}}]}, {"charge": "0", "start": {"vacant_O_site_in_the_perfect_film": {"its_metals_(and_how_many_O_each_has)": "Ga at 1.86 Å (4 O), Zn at 2.03 Å (4 O), In at 2.13 Å (6 O), In at 2.39 Å (6 O)", "Bader_charge_e": -1.31, "electron's_potential_energy_over_the_mean_at_O_eV": 0.01}, "trapped_electrons": {"of_the_highest_filled_level": "Ga with 3 O has 21% (and gains 0.73 e), In with 5 O has 10% (and gains 0.33 e)", "closest_of_those_metals": "Ga–In at 3.06 Å, against 3.70 in the perfect film"}}, "search": "13 relaxations at neighbouring places, 10 NEBs and 10 saddles", "ionising": "It can give electrons to the conduction band. In r²SCAN the lowest such way found has its top 0.19 eV over the start. That is only an upper bound, and has no rate, since the band lies well over its true edge at this k-point.", "hops": "None with a converged saddle and its electrons trapped all the way was found within about 3.5 eV, which doesn't show that there is none."}], "note_on_the_runs": "A run of rough relaxations has up to four, with the time of all and the steps of the longest.", "run_times": ["rough r²SCAN relaxations of a search, in our DFT code, 23 runs (167 atoms): 48 to 568 s each on 8 vCPUs (AMD EPYC).", "rough r²SCAN bands, with their saddles and descents, in our DFT code, 166 runs (167 atoms): 116 to 1,774 s each on 8 vCPUs (AMD EPYC, Intel Xeon).", "r²SCAN saddle search and single point, in our DFT code, 4 runs (167 atoms): 308 to 560 s each on 8 vCPUs (AMD EPYC).", "single points in HSE06, DD-PBE0, HISS, with the search for lower states, in our DFT code, 6 runs (167 atoms): 37 to 52 s each on one H200.", "HSE06 saddle search and single point, in our DFT code, 3 runs (167 atoms): 27 to 35 s each on one H200.", "r²SCAN relaxation and single point, in our DFT code, 3 runs (167 atoms): 194 to 283 s each on 8 vCPUs (AMD EPYC).", "HSE06 relaxation and single point, in our DFT code, 3 runs (167 atoms): 19 to 21 s each on one H200.", "the whole cell's rough r²SCAN force constants, by finite differences, in our DFT code, 4 runs (167 atoms): 165 to 194 s each on one H200.", "the whole cell's rough r²SCAN force constants, by finite differences, in our DFT code (167 atoms): 167 s on one H100.", "single points in r²SCAN, HSE06, DD-PBE0, HISS, with the search for lower states, in our DFT code, 2 runs (167 atoms): 40 to 49 s each on one H100."]}